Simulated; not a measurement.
{"formula": "Hf5Ru6Zn", "space_group": "Immm", "property": "plasma frequency and Fermi velocity", "method": {"name": "r²SCAN", "program": "The DFT code and BoltzTraP2 26.3.1", "known_error": "In our tests on 28 metals, its plasma frequencies missed the measured ones by 13% in the median and were mostly too high, most of all in the magnets Fe and FeSn, at 1.7 and 2.6 times the measured."}, "notes": ["BoltzTraP2 interpolated the bands from 1178 irreducible k-points. The sums over the Fermi surface are at 300 K, without spin–orbit coupling. The plasma frequency is Drude's, unscreened. All electrons are taken to have one mean free path λ, which isn't calculated. Correlations that make electrons heavier are left out."], "structure": {"cell": {"a": 4.509, "b": 6.415, "c": 13.486}, "sites": [["Hf", "2a", 0, 0, 0], ["Hf", "4i", 0, 0, 0.343], ["Hf", "4j", 0.5, 0, 0.1691], ["Ru", "4h", 0, 0.2562, 0.5], ["Ru", "8l", 0, 0.2486, 0.1674], ["Zn", "2d", 0.5, 0, 0.5]], "relaxed_in": "r²SCAN", "starting_structure": "a guess, made by putting other elements into another crystal's structure, and relaxing or resizing it with learned potentials"}, "values": {"plasma_frequency_eV": 4.28, "rms_fermi_velocity_1e5_m_per_s": 5.42, "resistivity_times_mean_free_path_1e-16_ohm_m2": 15.6, "lowest_plasma_frequency_eV": 3.93, "highest_plasma_frequency_eV": 4.84, "resistivity_times_mean_free_path_along_best_axis_1e-16_ohm_m2": 12.9, "resistivity_times_mean_free_path_along_worst_axis_1e-16_ohm_m2": 18.1}, "ground_state": {"method": "r²SCAN", "program": "dft", "energy_above_hull_meV_per_atom": 5, "magnetic_order": "none"}, "notes_on_the_results": {"notes": ["The plasma frequency is 4.84 eV along b, 4.02 along a and 3.93 along c, with a root mean square of 4.28. On their own k-mesh, these sums have 0.39 states per eV and atom at the Fermi level.", "The resistivity times λ is 12.9 × 10⁻¹⁶ Ω m² along b, 16.8 along a and 18.1 along c, with a harmonic mean of 15.6."]}, "run_times": {"this_property": ["r²SCAN single point with band energies, 8 runs (12 atoms, 240 k-points): from 18 s (bands at 77 k-points) to 47 s (bands at 589 k-points) on 16 vCPUs, summing to 3.5 min.", "BoltzTraP2, band interpolation and Boltzmann transport, 4 runs (12 atoms, 5 bands): from 6 s (77 irreducible k-points) to 12 s (1,178 irreducible k-points) on 4 vCPUs (AMD EPYC), summing to 33 s.", "Together these used 59 vCPU-minutes."]}}